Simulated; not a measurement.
{"material": "amorphous Si₆₂Al₃₁Y₇ oxynitride with 26% N", "family": "silicate, aluminate and oxynitride glasses", "design": {"Al": 31, "Mg": 0, "Sr": 0, "La": 0, "Y": 7, "Sc": 0, "Ta": 0, "Ti": 0, "nitrogen": 26}, "nominal_atomic_percent": {"Si": 23.83, "Al": 11.91, "Y": 2.69, "O": 45.56, "N": 16.01}, "method": "One small cell of this glass, which a learned potential quenched from the melt. r²SCAN in the DFT code relaxed the atoms without spin, in a cell whose volume the potential had set, and HSE06 was run on the result. A gap lies between a cell's highest filled and lowest empty levels at Γ, so tail and defect states count. The formation energy is from the elements' crystals and O₂ and N₂ molecules, with no correction. The quench is many orders of magnitude faster than any real melt's, and the glass has no hydrogen or pores, so a deposited film may be denser or lighter. This composition may crystallise, unmix or lose nitrogen when it is really melted.", "check_against_measurements": "None of these values has been checked against measurements.", "atoms_in_the_cell": {"Al": 10, "N": 13, "O": 38, "Si": 19, "Y": 3}, "shows_crystalline_order": false, "formation_energy_ev_per_atom": -2.507, "r2scan_gap_ev": 3.649, "hse06_gap_ev": 4.569, "relaxation": {"converged": true, "steps": 10, "energy_change_ev": -0.142, "largest_force_left_ev_per_angstrom": 0.042}, "structure_from_the_learned_potential": {"cubic_cell_side_angstrom": 10.165, "positions_angstrom": {"Al": [[8.917, 9.801, 1.229], [7.777, 4.436, 1.89], [3.483, 5.323, 2.129], [6.713, 1.451, 9.752], [0.592, 5.499, 1.588], [7.369, 8.682, 9.243], [2.128, 1.842, 8.478], [4.727, 5.022, 5.297], [6.687, 7.961, 5.229], [5.306, 6.028, 8.581]], "N": [[2.758, 0.725, 1.718], [6.006, 3.675, 5.326], [1.92, 5.957, 2.669], [0.912, 8.78, 2.899], [5.041, 1.947, 0.233], [0.362, 9.864, 0.376], [3.664, 7.061, 9.216], [10.092, 7.016, 4.297], [4.856, 9.344, 0.62], [3.523, 3.153, 8.382], [1.822, 5.35, 7.805], [0.879, 5.74, 10.035], [0.665, 9.721, 5.299]], "O": [[0.778, 0.501, 7.965], [0.698, 4.357, 4.835], [5.962, 8.025, 3.55], [6.513, 0.035, 8.649], [9.443, 4.879, 2.638], [2.622, 7.755, 4.672], [3.125, 4.061, 5.701], [7.056, 4.916, 7.612], [3.276, 0.14, 4.288], [7.451, 2.493, 8.542], [4.437, 5.494, 7.062], [6.64, 1.1, 4.434], [8.908, 9.078, 8.424], [7.736, 8.578, 0.772], [9.4, 4.405, 8.143], [6.977, 5.887, 2.374], [2.953, 9.477, 6.708], [1.535, 2.134, 6.315], [4.573, 6.766, 1.577], [1.196, 8.059, 8.561], [5.416, 4.642, 9.623], [7.728, 0.956, 0.939], [8.028, 4.354, 0.176], [6.272, 7.467, 8.637], [6.303, 6.234, 5.49], [9.14, 1.506, 6.166], [8.5, 4.908, 5.22], [7.046, 3.163, 2.801], [8.709, 9.668, 3.005], [3.092, 0.515, 9.197], [8.271, 8.74, 5.228], [4.585, 5.545, 3.588], [2.123, 2.483, 3.746], [4.661, 2.139, 3.288], [5.84, 9.037, 6.261], [2.463, 8.274, 0.988], [3.452, 4.032, 1.011], [1.008, 2.954, 9.243]], "Si": [[0.395, 0.854, 6.355], [3.18, 4.458, 7.392], [9.714, 5.372, 4.287], [3.962, 7.925, 0.525], [1.794, 3.251, 5.106], [5.675, 6.601, 2.836], [2.381, 9.298, 5.24], [1.949, 6.666, 8.972], [3.955, 0.639, 0.432], [1.482, 7.306, 3.571], [0.685, 4.482, 8.849], [3.213, 1.366, 3.239], [4.352, 3.451, 9.913], [6.126, 2.594, 4.0], [0.269, 9.35, 8.914], [7.938, 4.026, 8.757], [7.097, 4.825, 5.959], [9.659, 8.847, 4.175], [1.581, 9.541, 1.546]], "Y": [[4.546, 9.093, 7.997], [7.327, 0.52, 6.495], [6.462, 10.029, 2.483]]}}, "structure_relaxed_by_dft": {"cubic_cell_side_angstrom": 10.165, "positions_angstrom": {"Al": [[8.934, 9.786, 1.198], [7.773, 4.438, 1.871], [3.457, 5.301, 2.129], [6.723, 1.419, 9.741], [0.57, 5.566, 1.594], [7.375, 8.658, 9.233], [2.125, 1.813, 8.552], [4.73, 5.01, 5.311], [6.67, 7.954, 5.239], [5.26, 6.054, 8.629]], "N": [[2.786, 0.718, 1.727], [6.019, 3.667, 5.314], [1.913, 5.979, 2.679], [0.932, 8.825, 2.918], [5.068, 1.939, 0.258], [0.387, 9.84, 0.376], [3.657, 7.055, 9.235], [10.079, 7.048, 4.27], [4.885, 9.334, 0.63], [3.539, 3.098, 8.379], [1.844, 5.307, 7.856], [0.848, 5.745, 10.04], [0.648, 9.739, 5.309]], "O": [[0.801, 0.523, 7.962], [0.696, 4.397, 4.848], [5.946, 7.996, 3.559], [6.512, 0.016, 8.624], [9.438, 4.901, 2.626], [2.612, 7.789, 4.693], [3.121, 4.043, 5.709], [7.136, 4.894, 7.586], [3.219, 0.218, 4.313], [7.443, 2.489, 8.557], [4.44, 5.461, 7.085], [6.619, 1.101, 4.37], [8.921, 9.098, 8.438], [7.76, 8.548, 0.761], [9.448, 4.327, 8.141], [6.966, 5.89, 2.346], [2.964, 9.502, 6.702], [1.487, 2.159, 6.271], [4.562, 6.752, 1.579], [1.209, 8.058, 8.554], [5.422, 4.629, 9.599], [7.729, 0.928, 0.929], [8.067, 4.365, 0.161], [6.261, 7.459, 8.623], [6.286, 6.218, 5.514], [9.11, 1.502, 6.212], [8.477, 4.928, 5.157], [7.02, 3.175, 2.766], [8.725, 9.654, 2.976], [3.11, 0.487, 9.229], [8.238, 8.767, 5.217], [4.582, 5.521, 3.591], [2.098, 2.549, 3.696], [4.619, 2.216, 3.297], [5.812, 9.026, 6.251], [2.458, 8.263, 0.987], [3.463, 4.036, 0.986], [1.055, 2.947, 9.344]], "Si": [[0.371, 0.871, 6.358], [3.191, 4.415, 7.407], [9.72, 5.405, 4.277], [3.961, 7.933, 0.539], [1.774, 3.266, 5.089], [5.664, 6.585, 2.828], [2.365, 9.335, 5.25], [1.938, 6.662, 8.982], [3.985, 0.634, 0.455], [1.486, 7.346, 3.574], [0.705, 4.451, 8.892], [3.195, 1.413, 3.236], [4.371, 3.432, 9.907], [6.114, 2.597, 3.964], [0.286, 9.353, 8.909], [7.979, 4.0, 8.746], [7.111, 4.818, 5.951], [9.651, 8.87, 4.179], [1.602, 9.542, 1.549]], "Y": [[4.534, 9.091, 8.006], [7.286, 0.518, 6.459], [6.508, 9.972, 2.451]]}}, "run_times": ["a learned potential's quench at 7 K/ps in LAMMPS, 4 melts to a run, 4 runs (398 to 401 atoms): 4,407 to 5,188 s each on 4 vCPUs (AMD EPYC).", "a learned potential's quench of 6 small cells in LAMMPS (81 atoms): 313 s on 4 vCPUs (AMD EPYC).", "r²SCAN relaxation, 6 runs (78 to 83 atoms): 20 to 56 s each on 16 vCPUs (AMD EPYC, Intel Xeon).", "r²SCAN single point, 6 runs (78 to 83 atoms): 7 to 10 s each on 16 vCPUs (AMD EPYC, Intel Xeon).", "HSE06 single point, 6 runs (78 to 83 atoms): 17 to 35 s each on 16 vCPUs (AMD EPYC, Intel Xeon)."]}